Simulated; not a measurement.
{"title": "Diffusion of Cd through CoSi₂, as an interstitial", "series": ["Cd in silicides, between the sites", "Guests in CoSi₂, between the sites"], "method": "Plane-wave PAW DFT in our DFT code, in a neutral periodic cell of the ideal crystal, of fixed size, at 0 K, with no zero-point energy or spin–orbit coupling. The learned potential PET-OMat-S 1.0 proposed starting structures, and gives none of the values. r²SCAN relaxed them with quicker settings: a 2×2×2 k-mesh, a smearing of 0.2 eV, coarser grids, larger cores for a host's late metals, and plane waves that fade out around 390 eV. r²SCAN's energies are single points at those structures, on a 5×5×5 mesh (interpolated from a coarser one) with that cutoff at 510 eV and a search for lower electronic and magnetic states, and are extrapolated from a smearing of 0.1 eV to none. PBEsol, RPBE and optB86b-vdW gave single points on the coarse mesh, with spin only where r²SCAN has moments and with those structures stretched to each one's own lattice, and take r²SCAN's correction for the mesh.", "search": "The potential found 41 forms and tried 122 paths between them. r²SCAN then made 36 relaxations, screened the saddles that could matter by single points, and made 14 climbing-image elastic bands, from bent starts. No saddle's vibrations were calculated. The search lets the guest push out a host atom that stays near, but adds no other defect to the ideal crystal. This is diffusion through the perfect lattice, while in a real film grain boundaries are often much faster.", "definitions": "The migration barrier is the highest saddle of the lowest path found on which the guest can travel without end, over the defect's lowest form. The highest saddle over the guest's own element is the solution energy plus the barrier. The guest comes from hexagonal close-packed Cd. A relaxation volume is by how much the defect would swell a free crystal, and directions are on the conventional cell's three axes.", "known_errors": "Interstitials' barriers in compounds haven't been checked against measurements. In tests, a final mesh 1.6 times as dense moved 9 barriers by 0.01 eV on average (0.4% of their size, and 0.03 eV at most), and 21 vacancies' formation energies by 0.03 eV on average (1.4% of their size, and 0.13 eV at most). Cells of twice the size moved 14 barriers by 0.09 eV on average (3.0% of their size, and 0.39 eV at most), and 12 vacancies' formation energies by 0.07 eV on average (2.3% of their size, and 0.29 eV at most). VASP in our DFT code's place moved 7 barriers by 0.01 eV on average (0.3% of their size, and 0.02 eV at most), and 4 vacancies' formation energies by 0.01 eV on average (0.3% of their size, and 0.02 eV at most). The search can miss a lower path or form. Of 53 routes that a test searched again, twice as hard and with other potentials, 4 ended with a saddle or a resting form over 0.1 eV lower, and 2 with one that much higher, by up to 23% of the barrier. ", "host": {"name": "CoSi₂", "structure": "fluorite", "space_group": "Fm-3m (225)", "r²SCAN lattice constants, Å": [5.316, 5.316, 5.316], "r²SCAN bulk modulus, GPa": 197, "supercell": "192 sites, at least 15.04 Å from their images", "formation energy, eV per atom": {"r²SCAN": -0.41, "PBEsol": -0.58, "RPBE": -0.41, "optB86b-vdW": -0.45}, "r²SCAN mean Bader charges, e": {"Co": -1.16, "Si": 0.58}, "r²SCAN chemical potentials, in eV from the pure elements'": {"Co-rich": {"Co": 0.0, "Si": -0.62}, "Si-rich": {"Co": -1.23, "Si": 0.0}}}, "values": {"migration barrier, eV": {"r²SCAN": 2.82, "PBEsol": 2.78, "RPBE": 2.46, "optB86b-vdW": 2.53}, "solution energy, eV": {"r²SCAN": 3.34, "PBEsol": 3.1, "RPBE": 3.26, "optB86b-vdW": 3.27}, "highest saddle over the guest's own element, eV": {"r²SCAN": 6.16, "PBEsol": 5.88, "RPBE": 5.72, "optB86b-vdW": 5.8}, "directions": "That barrier is for travel in all three dimensions.", "agreement": "r²SCAN, PBEsol, RPBE and optB86b-vdW put the migration barrier from 2.46 to 2.82 eV, a spread of 13% of r²SCAN's value."}, "rates": {"about": "Each is log₁₀ of a rate in s⁻¹, as ν exp(−E/kT) with that functional's energy. ν is 3.4 THz, the frequency in a sine-shaped well of the limiting hop's r²SCAN height, length and mass. That leaves out the entropy and the number of equivalent hops, which can add two or more decades, and an error of 0.1 eV is 0.75 decades at 400 °C.", "one interstitial's passages over the highest saddle": {"100 °C": {"r²SCAN": -25.6, "PBEsol": -25.1, "RPBE": -20.7, "optB86b-vdW": -21.7}, "400 °C": {"r²SCAN": -8.6, "PBEsol": -8.3, "RPBE": -5.9, "optB86b-vdW": -6.4}, "800 °C": {"r²SCAN": -0.7, "PBEsol": -0.5, "RPBE": 1.0, "optB86b-vdW": 0.6}}}, "the lowest form, in r²SCAN": {"form": "The guest is on a site of Co, 0.08 Å from its centre. An atom of Co (2.6 Å from the guest) lies off the sites, 2.39 Å from an atom of Si.", "guest's nearest atoms' distances, Å": {"Si": [2.55, 2.55, 2.55, 2.56, 2.66, 2.66, 2.66, 2.67], "Co": [2.58]}, "guest's Bader charge, e": -0.27, "guest's Bader volume, Å³": 17.2, "guest's moment, μB": 0.0, "relaxation volume, Å³": 19.4, "atoms around the guest (x y z from it, Å)": "Si 1.43 -1.49 1.49; Si 1.43 1.49 -1.49; Si 1.43 -1.49 -1.49; Si 1.44 1.49 1.49; Co -2.58 0.00 0.00; Si -1.55 -1.53 1.53; Si -1.55 1.53 -1.53; Si -1.56 1.53 1.53; Si -1.55 -1.53 -1.53"}, "the highest saddle, in r²SCAN": {"on a hop in which": "the guest moves 2.58 Å and an atom of Co moves 2.58 Å", "guest's nearest atoms' distances, Å": {"Si": [2.4, 2.41, 2.41, 2.43, 3.07, 3.08, 3.08, 3.11], "Co": [2.53, 2.76, 2.76, 2.8, 2.8]}, "guest's Bader charge, e": 0.05, "guest's Bader volume, Å³": 15.0, "guest's moment, μB": 0.0, "relaxation volume, Å³": 25.8, "atoms around the guest (x y z from it, Å)": "Si -1.69 -1.70 -0.10; Si -1.66 1.74 -0.17; Si 1.74 -1.66 -0.18; Si 1.68 1.68 -0.51; Co 0.35 0.34 -2.48; Co -2.57 0.04 1.00; Co 0.05 -2.57 1.00; Co 0.08 2.63 0.93; Co 2.64 0.08 0.93; Si -1.30 -1.31 2.46; Si -1.28 1.40 2.42; Si 1.40 -1.28 2.42; Si 1.40 1.40 2.40; Si -1.33 -1.33 -2.93"}, "path": {"about": "Energies here are r²SCAN's with the quicker settings, over form A, which is the lowest with the final ones. These hops can be repeated without end, and each round advances the guest by 3.26 Å along [2 -1 1] on average.", "forms": {"A": {"energy, eV": 0.0, "form": "The guest is on a site of Co, 0.08 Å from its centre. An atom of Co (2.6 Å from the guest) lies off the sites, 2.39 Å from an atom of Si."}, "B": {"energy, eV": 0.94, "form": "The guest lies off the sites, 2.3 Å from the nearest."}, "C": {"energy, eV": 1.77, "form": "The guest is on a site of Si, 0.18 Å from its centre. An atom of Si (2.6 Å from the guest) lies off the sites, 2.41 Å from an atom of Si."}}, "hops": [{"from": "A", "to": "B", "in which": "the guest moves 2.58 Å and an atom of Co moves 2.58 Å", "top, eV": 2.79}, {"from": "B", "to": "A", "in which": "the guest moves 2.58 Å and an atom of Co moves 2.58 Å", "top, eV": 2.79}, {"from": "A", "to": "C", "in which": "an atom of Co moves 2.38 Å, an atom of Si moves 2.15 Å and the guest moves 2.1 Å", "top, eV": 2.4}, {"from": "C", "to": "A", "in which": "an atom of Co moves 2.38 Å, an atom of Si moves 2.15 Å and the guest moves 2.1 Å", "top, eV": 2.4}]}, "run_times": ["r²SCAN relaxation of the perfect supercell, in our DFT code (192 atoms): 121 s on 16 vCPUs (AMD EPYC).", "r²SCAN single points at the full cutoff, on the fine mesh with a search for lower electronic states, and on the coarse mesh, in our DFT code (192 atoms): 898 s on 32 vCPUs (AMD EPYC).", "single points in PBEsol, RPBE, optB86b-vdW, in our DFT code (192 atoms): 211 s on 8 vCPUs (AMD EPYC).", "relaxations of a reference crystal or molecule in each functional, in our DFT code, 8 runs (2 to 8 atoms): 6 to 29 s each on 8 vCPUs (AMD EPYC).", "a search for forms and paths with the learned potential PET-OMat-S 1.0, which only proposes structures, 2 runs (193 atoms): 2,038 to 3,651 s each on 8 vCPUs (AMD EPYC, Intel Xeon).", "a stretch of the search for the lowest path, which is many r²SCAN relaxations and elastic bands, in our DFT code (193 atoms): 546 s on one H100.", "r²SCAN single points at the full cutoff, on the fine mesh with a search for lower electronic states, and on the coarse mesh, in our DFT code, 3 runs (193 atoms): 71 to 90 s each on one H100.", "single points in PBEsol, RPBE, optB86b-vdW, in our DFT code (193 atoms): 26 s on one H100."]}